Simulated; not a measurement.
{"material": "P4₂/mnm RuO₂(110) on R-3m Ca₂PI(10-14)", "family": "metals on semiconductors and insulators", "design": {"substrate": "Ca2PI", "film": "RuO2", "fit": 1}, "method": "One abrupt interface between two stoichiometric slabs in vacuum, at 0 K, with the film strained to the substrate. Indices are on the axes of each space group's standard setting. Each crystal was relaxed beforehand in r²SCAN+rVV10 in VASP. The learned potential PET-MAD ranked its faces and endings, and with D3 chose the arrangement, and but for magnetic metals and some other magnets set the film's thinning and inner displacements and each slab's far face, which DFT holds as they are. r²SCAN+rVV10 in our DFT code (PAW, 480 eV, dipole correction) relaxed up to 6 Å on each side of the interface, and the same atoms of each slab alone, for up to three pairs of endings. The values are those of the pair with the highest work of separation less the cost of its two cuts, which is the potential's less what the bare slabs gain in DFT. Band edges are those of the unstrained bulk crystals in HSE06, plus any spin–orbit shift from r²SCAN in VASP, lined up by the atoms' potentials in each slab's middle, and followed to the interface along any field there.", "check_against_measurements": {"summary": "The barriers were compared with published measurements on 249 pairs, whatever face was measured and with a pair's two barriers related by its measured gap, and were 0.45 eV off for electrons and 0.53 for holes (root mean square), with the largest misses on wide gaps. Their differences between two substrates under one metal beat predicting none, though for electrons only narrowly without the gaps of over 5 eV, but those between two metals on one substrate didn't: they were 0.44 eV off against 0.38, though 70% of those measured at 0.2 eV or more had the right sign. The works were compared with those of 62 pairs, mostly from liquid drops on ceramics or glass and then raised by 28% (the median by which the solid metals' calculated surface energies exceed their liquids' measured surface tensions), and were 0.76 J/m² too high on average, most of all on nitrides, SiC and diamond, and their differences were worse than predicting none (1.04 against 0.54 J/m²). The dipole is unchecked. Where two metals' barriers were calculated to differ by 0.65 eV or more, the measured difference was typically a third of that, so a ranking of metals is the calculation's, and may not hold in real contacts. The 25 electron barriers that were calculated at 0.6 eV or less, with 1.5 eV or more for holes, were 0.5 eV too low on average. About a fifth of the library was added after this comparison: most of its magnets, ordered alloys and semimetals, every crystal of over 24 atoms, and those with Pr, Nd or a noble gas. Eleven electron barriers with those metals, seven of them Cr's, were then 0.77 eV off, or 0.43 without Cr on BN, which was 2.2 eV too low. Three more were stopped unfinished.", "properties": {"electron barrier": {"bar": "missed, with an error in a change of substrate of 0.63 eV, against a bar of 0.40 and 1.31 for predicting no change", "least_change_taken_as_resolved": "0.65 eV"}, "hole barrier": {"bar": "missed, with an error in a change of substrate of 0.80 eV, against a bar of 0.40 and 1.71 for predicting no change", "least_change_taken_as_resolved": "0.8 eV"}}, "failed": {"a barrier's change between two metals on one substrate": "an error of 0.44 eV, against a bar of 0.40 and 0.38 for predicting no change", "work of separation": "an error in a change of 1.04 J/m², against a bar of 0.45 and 0.54 for predicting no change"}}, "known_limit": "Against measurements of liquid metals on crystals with a gap, this method's works of separation did worse than predicting no change. They are those of ideal, clean faces, and can be many times the measured ones, above all on diamond, SiC and nitrides. Our DFT code often warns that a k-mesh, which is shifted off Γ, lacks the crystal's symmetry. For 107 bulk crystals with that warning, the HSE06 gaps were within 0.1 eV of VASP's. Its effect on the slabs is untested.", "warnings": ["Nothing tests how far the two crystals would react in time, or whether this interface could be grown. Other faces, endings or oxygen contents can give very different values."], "caution": "Some of these results are doubtful; see the notes after them.", "substrate": {"formula": "Ca2PI", "space_group": "R-3m", "lattice_lengths_A": [4.289, 4.289, 22.14], "face": "(10-14)", "cells_in_the_ending": 1, "outer_planes_before_relaxing": "CaPI, Ca at 0.5 Å", "on_the_relaxed_bare_face": "each element's outermost atom lies at a depth of 0.0 Å for I, 0.1 Å for Ca and 0.1 Å for P", "hse06_gap_eV": 2.32, "r2scan_rvv10_gap_without_spin_orbit_coupling_eV": 1.91, "spin_orbit_coupling_included": true, "bare_ionisation_energy_eV": 4.45, "bare_electron_affinity_eV": 2.12}, "film": {"formula": "RuO2", "space_group": "P4_2/mnm", "lattice_lengths_A": [4.469, 4.469, 3.11], "face": "(110)", "cells_in_the_ending": 1, "outer_planes_before_relaxing": "O, Ru₂O₂ at 1.2 Å, O at 2.5 Å", "on_the_relaxed_bare_face": "each element's outermost atom lies at a depth of 0.0 Å for O and 1.1 Å for Ru", "note": "The lattice lengths are the unstrained crystal's, and the bare levels the strained film's.", "bare_work_function_eV": 5.5}, "fit": "4 cells of RuO₂(110) on 2 of Ca₂PI(10-14), with [1-1-2] along [1-210], in 76.2 Å² and 144 atoms; the film is strained by +0.4% and −3.4% in the plane and +0.6% along its normal", "values": {"electron_barrier_eV": 0.56, "hole_barrier_eV": 1.77, "work_of_separation_J_per_m2": 1.89, "shortest_distance_across_A": 2.19, "interface_dipole_eV": 2.82}, "standard_errors": {}, "definitions": {"electron_barrier_eV": "The substrate's conduction edge less the Fermi level.", "hole_barrier_eV": "The Fermi level less the substrate's valence edge.", "work_of_separation_J_per_m2": "The energy to part the interface into two relaxed slabs, with the film still strained.", "shortest_distance_across_A": "The shortest distance between an atom of the substrate and one of the film.", "interface_dipole_eV": "How far joining raises the film's levels against the substrate's, from where a common vacuum level puts them."}, "search": ["the learned potential PET-MAD, with D3's dispersion, relaxed 32 placings, and has a work of separation of 1.92 J/m² for this one", "Ca₂PI ends, before relaxing and in one cell of its face, in CaPI, Ca at 0.5 Å", "RuO₂ ends, before relaxing and in one cell of its face, in O, Ru₂O₂ at 1.2 Å, O at 2.5 Å"], "other_endings": [], "bonding": "shortest distance across 2.19 Å (O–Ca, the film's atom first); contacts within 1.17 times their covalent radii and 0.7 Å of both atoms' shortest: O–Ca 14.4 per nm² at 2.19–2.53 Å, Ru–P 1.3 per nm² at 2.69 Å, Ru–Ca 5.2 per nm² at 2.76–2.88 Å", "structure": {"cell_A": [[8.578, 0.0, 0.0], [0.0, 8.888, 0.0], [0.0, 0.0, 43.2]], "symbols": "Ca P I Ca Ca P I Ca Ca P I Ca Ca P I Ca Ca P I Ca Ca P I Ca Ca P I Ca Ca P I Ca Ca P I Ca Ca P I Ca Ca P I Ca Ca P I Ca O Ru Ru O O O O Ru Ru O O O O Ru Ru O O O O Ru Ru O O O O Ru Ru O O O O Ru Ru O O O O Ru Ru O O O O Ru Ru O O O O Ru Ru O O O O Ru Ru O O O O Ru Ru O O O O Ru Ru O O O O Ru Ru O O O O Ru Ru O O O O Ru Ru O O O O Ru Ru O O O", "substrate_atoms": 48, "positions_from_the_learned_potential_A": [[4.29, 5.64, 7.04], [2.14, 7.39, 7.13], [2.14, 3.0, 7.0], [0.0, 0.37, 7.35], [2.14, 7.64, 9.96], [4.29, 0.62, 10.19], [4.29, 5.04, 10.22], [2.14, 2.47, 10.39], [4.29, 0.82, 13.01], [2.14, 2.68, 13.25], [2.14, 7.12, 13.25], [0.0, 4.54, 13.5], [2.14, 2.89, 16.09], [4.29, 4.75, 16.34], [4.29, 0.3, 16.34], [2.14, 6.61, 16.58], [4.19, 4.87, 19.19], [2.09, 6.83, 19.55], [2.29, 2.12, 19.18], [8.46, 8.62, 19.93], [1.91, 6.6, 22.63], [7.71, 8.37, 22.74], [0.49, 3.5, 21.95], [2.75, 1.37, 23.09], [0.0, 5.64, 7.04], [6.43, 7.39, 7.13], [6.43, 3.0, 7.0], [4.29, 0.37, 7.35], [6.43, 7.64, 9.96], [8.58, 0.62, 10.19], [8.58, 5.04, 10.22], [6.43, 2.47, 10.39], [8.58, 0.82, 13.01], [6.43, 2.68, 13.25], [6.43, 7.12, 13.25], [4.29, 4.54, 13.5], [6.43, 2.89, 16.09], [8.58, 4.75, 16.34], [8.58, 0.3, 16.34], [6.43, 6.61, 16.58], [0.09, 4.84, 19.16], [6.45, 6.68, 19.61], [6.41, 2.3, 19.3], [4.28, 8.58, 19.41], [7.01, 5.66, 23.02], [5.92, 7.88, 21.52], [4.17, 4.31, 22.22], [6.46, 1.98, 22.88], [0.45, 1.51, 36.2], [2.6, 8.17, 34.91], [7.96, 0.39, 35.09], [0.69, 7.88, 35.06], [2.37, 6.23, 35.05], [0.46, 1.5, 33.79], [2.6, 8.18, 33.03], [0.46, 1.51, 31.85], [1.53, 7.06, 31.81], [2.83, 5.68, 31.83], [0.23, 8.45, 31.83], [2.6, 8.18, 30.58], [0.46, 1.51, 29.89], [2.6, 8.17, 28.64], [7.94, 0.38, 28.62], [0.68, 7.9, 28.63], [2.38, 6.23, 28.65], [0.46, 1.5, 27.45], [2.62, 8.18, 26.69], [0.43, 1.53, 25.59], [1.51, 7.1, 25.47], [2.82, 5.71, 25.45], [0.26, 8.5, 25.45], [2.57, 8.22, 23.99], [6.88, 8.18, 36.2], [0.46, 5.95, 34.91], [5.82, 7.06, 35.09], [7.12, 5.66, 35.06], [0.22, 4.01, 35.05], [6.89, 8.17, 33.79], [0.46, 5.95, 33.03], [6.89, 8.17, 31.85], [7.96, 4.84, 31.81], [0.68, 3.45, 31.83], [6.66, 6.23, 31.83], [0.46, 5.95, 30.58], [6.89, 8.17, 29.89], [0.46, 5.96, 28.64], [5.84, 7.08, 28.62], [7.12, 5.68, 28.64], [0.23, 4.01, 28.65], [6.87, 8.18, 27.32], [0.47, 5.98, 26.7], [6.93, 8.2, 25.26], [7.98, 4.82, 25.5], [0.69, 3.46, 25.49], [6.67, 6.22, 25.3], [0.48, 5.91, 24.16], [4.74, 5.95, 36.2], [6.89, 3.73, 34.91], [3.67, 4.84, 35.09], [4.98, 3.44, 35.06], [6.65, 1.79, 35.05], [4.75, 5.95, 33.79], [6.89, 3.73, 33.03], [4.75, 5.95, 31.85], [5.82, 2.62, 31.81], [7.11, 1.23, 31.83], [4.52, 4.01, 31.83], [6.89, 3.73, 30.58], [4.75, 5.95, 29.89], [6.89, 3.73, 28.65], [3.68, 4.84, 28.66], [4.97, 3.45, 28.65], [6.66, 1.78, 28.64], [4.76, 5.96, 27.44], [6.88, 3.73, 26.72], [4.74, 5.97, 25.57], [5.77, 2.65, 25.52], [7.1, 1.27, 25.37], [4.5, 4.03, 25.53], [6.85, 3.74, 24.2], [2.59, 3.73, 36.2], [4.75, 1.5, 34.91], [1.53, 2.62, 35.09], [2.83, 1.22, 35.06], [4.51, 8.46, 35.05], [2.6, 3.73, 33.79], [4.75, 1.51, 33.03], [2.6, 3.73, 31.85], [3.67, 0.4, 31.81], [4.97, 7.9, 31.83], [2.38, 1.79, 31.83], [4.75, 1.51, 30.58], [2.6, 3.73, 29.89], [4.74, 1.5, 28.64], [1.53, 2.62, 28.67], [2.82, 1.23, 28.66], [4.52, 8.45, 28.65], [2.61, 3.72, 27.45], [4.72, 1.47, 26.7], [2.59, 3.78, 25.58], [3.7, 0.35, 25.46], [4.99, 7.88, 25.32], [2.37, 1.81, 25.31], [4.7, 1.52, 24.1]], "relaxed_positions_A": [[4.29, 5.64, 7.04], [2.14, 7.39, 7.13], [2.14, 3.0, 7.0], [0.0, 0.37, 7.35], [2.14, 7.64, 9.96], [4.29, 0.62, 10.19], [4.29, 5.04, 10.22], [2.14, 2.47, 10.39], [4.29, 0.82, 13.01], [2.14, 2.68, 13.25], [2.14, 7.12, 13.25], [0.0, 4.54, 13.5], [2.14, 2.89, 16.09], [4.29, 4.75, 16.34], [4.29, 0.3, 16.34], [2.14, 6.61, 16.58], [4.2, 4.88, 19.22], [2.1, 6.84, 19.54], [2.29, 2.14, 19.17], [8.49, 8.61, 19.96], [1.93, 6.54, 22.7], [7.71, 8.33, 22.71], [0.51, 3.52, 21.96], [2.87, 1.25, 23.01], [0.0, 5.64, 7.04], [6.43, 7.39, 7.13], [6.43, 3.0, 7.0], [4.29, 0.37, 7.35], [6.43, 7.64, 9.96], [8.58, 0.62, 10.19], [8.58, 5.04, 10.22], [6.43, 2.47, 10.39], [8.58, 0.82, 13.01], [6.43, 2.68, 13.25], [6.43, 7.12, 13.25], [4.29, 4.54, 13.5], [6.43, 2.89, 16.09], [8.58, 4.75, 16.34], [8.58, 0.3, 16.34], [6.43, 6.61, 16.58], [0.08, 4.86, 19.19], [6.42, 6.73, 19.58], [6.44, 2.27, 19.28], [4.28, 8.62, 19.41], [7.02, 5.66, 23.07], [5.88, 7.83, 21.53], [4.22, 4.25, 22.23], [6.53, 1.95, 22.97], [0.42, 1.52, 36.21], [2.57, 8.18, 34.91], [7.93, 0.4, 35.1], [0.66, 7.89, 35.07], [2.34, 6.24, 35.05], [0.43, 1.51, 33.8], [2.57, 8.19, 33.04], [0.43, 1.52, 31.85], [1.5, 7.07, 31.82], [2.8, 5.69, 31.84], [0.2, 8.46, 31.83], [2.57, 8.19, 30.59], [0.43, 1.52, 29.89], [2.58, 8.18, 28.65], [7.92, 0.38, 28.63], [0.66, 7.91, 28.64], [2.35, 6.23, 28.65], [0.41, 1.51, 27.45], [2.6, 8.18, 26.7], [0.45, 1.53, 25.59], [1.49, 7.09, 25.49], [2.81, 5.71, 25.43], [0.25, 8.49, 25.48], [2.58, 8.17, 24.03], [6.85, 8.19, 36.21], [0.43, 5.96, 34.91], [5.79, 7.07, 35.1], [7.09, 5.67, 35.07], [0.19, 4.02, 35.05], [6.86, 8.18, 33.8], [0.43, 5.96, 33.04], [6.86, 8.18, 31.85], [7.93, 4.85, 31.82], [0.65, 3.46, 31.84], [6.64, 6.24, 31.83], [0.43, 5.96, 30.59], [6.86, 8.18, 29.89], [0.44, 5.97, 28.66], [5.81, 7.09, 28.62], [7.09, 5.69, 28.64], [0.2, 4.02, 28.65], [6.85, 8.19, 27.32], [0.45, 5.97, 26.73], [6.93, 8.21, 25.28], [7.97, 4.82, 25.55], [0.68, 3.47, 25.5], [6.66, 6.22, 25.31], [0.46, 5.89, 24.21], [4.71, 5.96, 36.21], [6.86, 3.74, 34.91], [3.64, 4.85, 35.1], [4.95, 3.45, 35.07], [6.63, 1.8, 35.05], [4.72, 5.96, 33.8], [6.86, 3.74, 33.04], [4.72, 5.96, 31.85], [5.79, 2.63, 31.82], [7.09, 1.24, 31.84], [4.49, 4.02, 31.83], [6.86, 3.74, 30.59], [4.72, 5.96, 29.89], [6.86, 3.74, 28.67], [3.65, 4.85, 28.66], [4.94, 3.46, 28.65], [6.64, 1.79, 28.65], [4.73, 5.98, 27.43], [6.86, 3.74, 26.75], [4.73, 5.98, 25.56], [5.76, 2.65, 25.54], [7.12, 1.29, 25.35], [4.5, 4.03, 25.53], [6.85, 3.75, 24.25], [2.56, 3.74, 36.21], [4.72, 1.51, 34.91], [1.5, 2.63, 35.1], [2.81, 1.23, 35.07], [4.48, 8.47, 35.05], [2.58, 3.74, 33.8], [4.72, 1.52, 33.04], [2.57, 3.74, 31.85], [3.64, 0.41, 31.82], [4.94, 7.91, 31.84], [2.35, 1.8, 31.83], [4.72, 1.52, 30.59], [2.57, 3.74, 29.89], [4.71, 1.51, 28.66], [1.49, 2.63, 28.67], [2.79, 1.24, 28.64], [4.5, 8.46, 28.65], [2.58, 3.73, 27.43], [4.7, 1.49, 26.72], [2.59, 3.77, 25.55], [3.69, 0.35, 25.49], [5.0, 7.91, 25.34], [2.36, 1.8, 25.13], [4.74, 1.48, 24.13]], "largest_force_eV_per_A": 0.043}, "notes_on_the_results": {"warnings": ["The slab of Ca₂PI carries a field, by which its levels are put 0.13 eV lower at the interface than in its middle. The values are less sure for that.", "The joined cell has rearranged, moving an atom of P in Ca₂PI by 2.1 Å, and another search could end elsewhere.", "The crystals have begun to react or mix, and the values include that. These atoms have lost at least half of their shortest bonds to their own crystal, and are bonded to the other: 1 Ca of Ca₂PI (from P to O)."]}, "run_times": ["structure search with the learned potential PET-MAD and D3 (144 atoms): 343 s on 16 vCPUs (AMD EPYC).", "r²SCAN+rVV10 potentials and edges of a bulk crystal in our DFT code (4 atoms): 6 s on 16 vCPUs (AMD EPYC).", "HSE06 band edges of a bulk crystal in our DFT code (4 atoms): 7 s on 16 vCPUs (AMD EPYC).", "r²SCAN+rVV10 relaxation of a slab in our DFT code, 3 runs (48 to 144 atoms): 22 to 798 s each on 16 vCPUs (AMD EPYC, Intel Xeon).", "r²SCAN+rVV10 single point of a slab in our DFT code, 3 runs (48 to 144 atoms): 56 to 454 s each on 16 vCPUs (AMD EPYC, Intel Xeon)."]}